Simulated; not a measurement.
{"material": "P6/mmm TaB₂(0001) on P2₁/m V₂O₅(001)", "family": "metals on semiconductors and insulators", "design": {"substrate": "V2O5", "film": "TaB2", "fit": 1}, "method": "One abrupt interface between two stoichiometric slabs in vacuum, at 0 K, with the film strained to the substrate. Indices are on the axes of each space group's standard setting. Each crystal was relaxed beforehand in r²SCAN+rVV10 in VASP. The learned potential PET-MAD ranked its faces and endings, and with D3 chose the arrangement, and but for magnetic metals and some other magnets set the film's thinning and inner displacements and each slab's far face, which DFT holds as they are. r²SCAN+rVV10 in our DFT code (PAW, 480 eV, dipole correction) relaxed up to 6 Å on each side of the interface, and the same atoms of each slab alone, for up to three pairs of endings. The values are those of the pair with the highest work of separation less the cost of its two cuts, which is the potential's less what the bare slabs gain in DFT. Band edges are those of the unstrained bulk crystals in HSE06, plus any spin–orbit shift from r²SCAN in VASP, lined up by the atoms' potentials in each slab's middle, and followed to the interface along any field there.", "check_against_measurements": {"summary": "The barriers were compared with published measurements on 249 pairs, whatever face was measured and with a pair's two barriers related by its measured gap, and were 0.45 eV off for electrons and 0.53 for holes (root mean square), with the largest misses on wide gaps. Their differences between two substrates under one metal beat predicting none, though for electrons only narrowly without the gaps of over 5 eV, but those between two metals on one substrate didn't: they were 0.44 eV off against 0.38, though 70% of those measured at 0.2 eV or more had the right sign. The works were compared with those of 62 pairs, mostly from liquid drops on ceramics or glass and then raised by 28% (the median by which the solid metals' calculated surface energies exceed their liquids' measured surface tensions), and were 0.76 J/m² too high on average, most of all on nitrides, SiC and diamond, and their differences were worse than predicting none (1.04 against 0.54 J/m²). The dipole is unchecked. Where two metals' barriers were calculated to differ by 0.65 eV or more, the measured difference was typically a third of that, so a ranking of metals is the calculation's, and may not hold in real contacts. The 25 electron barriers that were calculated at 0.6 eV or less, with 1.5 eV or more for holes, were 0.5 eV too low on average. About a fifth of the library was added after this comparison: most of its magnets, ordered alloys and semimetals, every crystal of over 24 atoms, and those with Pr, Nd or a noble gas. Eleven electron barriers with those metals, seven of them Cr's, were then 0.77 eV off, or 0.43 without Cr on BN, which was 2.2 eV too low. Three more were stopped unfinished.", "properties": {"electron barrier": {"bar": "missed, with an error in a change of substrate of 0.63 eV, against a bar of 0.40 and 1.31 for predicting no change", "least_change_taken_as_resolved": "0.65 eV"}, "hole barrier": {"bar": "missed, with an error in a change of substrate of 0.80 eV, against a bar of 0.40 and 1.71 for predicting no change", "least_change_taken_as_resolved": "0.8 eV"}}, "failed": {"a barrier's change between two metals on one substrate": "an error of 0.44 eV, against a bar of 0.40 and 0.38 for predicting no change", "work of separation": "an error in a change of 1.04 J/m², against a bar of 0.45 and 0.54 for predicting no change"}}, "known_limit": "Against measurements of liquid metals on crystals with a gap, this method's works of separation did worse than predicting no change. They are those of ideal, clean faces, and can be many times the measured ones, above all on diamond, SiC and nitrides.", "warnings": ["Nothing tests how far the two crystals would react in time, or whether this interface could be grown. Other faces, endings or oxygen contents can give very different values."], "caution": "Some of these results are doubtful; see the notes after them.", "substrate": {"formula": "V2O5", "space_group": "P2_1/m", "lattice_lengths_A": [6.248, 3.549, 6.996], "face": "(001)", "cells_in_the_ending": 1, "outer_planes_before_relaxing": "O, VO at 1.5 Å, O₂ at 2.2 Å, V at 2.8 Å", "on_the_relaxed_bare_face": "each element's outermost atom lies at a depth of 0.0 Å for O and 1.5 Å for V", "hse06_gap_eV": 2.83, "r2scan_rvv10_gap_without_spin_orbit_coupling_eV": 1.75, "spin_orbit_coupling_included": false, "bare_ionisation_energy_eV": 9.77, "bare_electron_affinity_eV": 6.94}, "film": {"formula": "TaB2", "space_group": "P6/mmm", "lattice_lengths_A": [3.082, 3.082, 3.31], "face": "(0001)", "cells_in_the_ending": 1, "outer_planes_before_relaxing": "Ta, B₂ at 1.7 Å", "on_the_relaxed_bare_face": "each element's outermost atom lies at a depth of 0.0 Å for Ta and 1.5 Å for B", "note": "The lattice lengths are the unstrained crystal's, and the bare levels the strained film's.", "bare_work_function_eV": 4.9}, "fit": "8 cells of TaB₂(0001) on 3 of V₂O₅(001), with [11-20] along [100], in 66.5 Å² and 222 atoms; the film is strained by +1.4% and −0.3% in the plane and −0.2% along its normal", "values": {"electron_barrier_eV": 0.24, "hole_barrier_eV": 2.6, "work_of_separation_J_per_m2": 3.57, "shortest_distance_across_A": 1.97, "interface_dipole_eV": -2.27}, "standard_errors": {"electron_barrier_eV": 0.2, "hole_barrier_eV": 0.2, "interface_dipole_eV": 0.2}, "definitions": {"electron_barrier_eV": "The substrate's conduction edge less the Fermi level.", "hole_barrier_eV": "The Fermi level less the substrate's valence edge.", "work_of_separation_J_per_m2": "The energy to part the interface into two relaxed slabs, with the film still strained.", "shortest_distance_across_A": "The shortest distance between an atom of the substrate and one of the film.", "interface_dipole_eV": "How far joining raises the film's levels against the substrate's, from where a common vacuum level puts them.", "standard_errors": "Rough allowances for tied endings, a field in a slab, charge in r²SCAN's bands or a semimetal's gap on the k-mesh. They aren't statistical, and leave out the method's own error."}, "search": ["the learned potential PET-MAD, with D3's dispersion, relaxed 32 placings of 2 pairs of endings, and has a work of separation of 3.71 J/m² for this one", "V₂O₅ ends, before relaxing and in one cell of its face, in O, VO at 1.5 Å, O₂ at 2.2 Å, V at 2.8 Å", "TaB₂ ends, before relaxing and in one cell of its face, in Ta, B₂ at 1.7 Å"], "other_endings": [], "bonding": "shortest distance across 1.97 Å (Ta–O, the film's atom first); contacts within 1.17 times their covalent radii and 0.7 Å of both atoms' shortest: Ta–O 25.6 per nm² at 1.97–2.23 Å, Ta–V 1.5 per nm² at 2.61 Å", "structure": {"cell_A": [[0.0, 6.248, 0.0], [-10.647, 0.0, 0.0], [0.0, 0.0, 48.0]], "symbols": "O O V O O V O O V O O V O O O O V O O V O O V O O V O O O O V O O V O O V O O V O O O O V O O V O O V O O V O O O O V O O V O O V O O V O O O O V O O V O O V O O V O O O O V O O V O O V O O V O O O O V O O V O O V O O V O O O O V O O V O O V O O V O O B B Ta B B Ta B B Ta B B Ta B B Ta B B Ta B B Ta B B Ta B B Ta B B Ta B B Ta B B Ta B B Ta B B Ta B B Ta B B Ta B B Ta B B Ta B B Ta B B Ta B B Ta B B Ta B B Ta B B Ta B B Ta B B Ta B B Ta B B Ta B B Ta B B Ta B B Ta B B Ta", "substrate_atoms": 126, "positions_from_the_learned_potential_A": [[-4.43, 1.88, 7.26], [-4.44, 5.88, 8.64], [-4.43, 1.48, 8.77], [-6.21, 1.51, 9.38], [-4.44, 3.38, 9.51], [-4.44, 4.91, 10.06], [-6.21, 5.21, 10.53], [-4.44, 0.82, 11.01], [-6.21, 1.13, 11.45], [-6.21, 2.66, 11.98], [-4.44, 4.53, 12.15], [-6.21, 4.57, 12.76], [-6.21, 0.15, 12.88], [-4.44, 1.95, 14.26], [-6.21, 4.15, 14.27], [-4.44, 5.95, 15.64], [-4.44, 1.55, 15.78], [-6.21, 1.56, 16.38], [-4.44, 3.43, 16.53], [-4.44, 4.97, 17.07], [-6.21, 5.29, 17.54], [-4.44, 0.85, 17.98], [-6.21, 1.16, 18.45], [-6.21, 2.71, 18.98], [-4.44, 4.58, 19.14], [-6.21, 4.58, 19.74], [-6.21, 0.19, 19.88], [-4.44, 1.99, 21.25], [-6.21, 4.18, 21.26], [-4.43, 5.93, 22.82], [-4.43, 1.65, 22.76], [-6.24, 1.43, 23.35], [-4.44, 3.36, 23.61], [-4.45, 4.94, 24.15], [-6.31, 5.14, 24.73], [-4.44, 0.69, 25.28], [-6.24, 0.92, 25.12], [-6.34, 2.56, 25.73], [-4.48, 4.52, 26.38], [-6.21, 4.09, 26.43], [-6.27, 0.3, 28.12], [-6.23, 3.23, 28.19], [-0.88, 1.88, 7.26], [-0.89, 5.88, 8.64], [-0.89, 1.48, 8.77], [-2.66, 1.51, 9.38], [-0.89, 3.38, 9.51], [-0.89, 4.91, 10.06], [-2.66, 5.21, 10.53], [-0.89, 0.82, 11.01], [-2.67, 1.13, 11.45], [-2.66, 2.66, 11.98], [-0.89, 4.53, 12.15], [-2.66, 4.57, 12.76], [-2.66, 0.15, 12.88], [-0.89, 1.95, 14.26], [-2.66, 4.15, 14.27], [-0.89, 5.95, 15.64], [-0.89, 1.55, 15.78], [-2.66, 1.56, 16.38], [-0.89, 3.43, 16.53], [-0.89, 4.97, 17.07], [-2.66, 5.29, 17.54], [-0.89, 0.85, 17.98], [-2.66, 1.16, 18.45], [-2.66, 2.71, 18.98], [-0.89, 4.58, 19.14], [-2.66, 4.58, 19.74], [-2.66, 0.19, 19.88], [-0.89, 1.99, 21.25], [-2.66, 4.18, 21.26], [-0.79, 5.97, 22.73], [-0.84, 1.7, 22.78], [-2.63, 1.46, 23.38], [-0.89, 3.42, 23.57], [-0.81, 5.01, 24.07], [-2.6, 5.17, 24.76], [-0.85, 0.66, 25.28], [-2.64, 0.98, 25.16], [-2.6, 2.58, 25.79], [-0.95, 4.47, 26.86], [-2.63, 4.16, 26.48], [-2.93, 0.18, 28.12], [-2.95, 3.35, 28.22], [-7.98, 1.88, 7.26], [-7.99, 5.88, 8.64], [-7.98, 1.48, 8.77], [-9.76, 1.51, 9.38], [-7.99, 3.38, 9.51], [-7.99, 4.91, 10.06], [-9.76, 5.21, 10.53], [-7.99, 0.82, 11.01], [-9.76, 1.13, 11.45], [-9.76, 2.66, 11.98], [-7.99, 4.53, 12.15], [-9.76, 4.57, 12.76], [-9.76, 0.15, 12.88], [-7.99, 1.95, 14.26], [-9.76, 4.15, 14.27], [-7.99, 5.95, 15.64], [-7.99, 1.55, 15.78], [-9.76, 1.56, 16.38], [-7.99, 3.43, 16.53], [-7.99, 4.97, 17.07], [-9.76, 5.29, 17.54], [-7.99, 0.85, 17.98], [-9.76, 1.16, 18.45], [-9.76, 2.71, 18.98], [-7.99, 4.58, 19.14], [-9.76, 4.58, 19.74], [-9.76, 0.19, 19.88], [-7.99, 1.99, 21.25], [-9.76, 4.18, 21.26], [-8.11, 5.97, 22.65], [-8.04, 1.7, 22.77], [-9.76, 1.57, 23.53], [-7.99, 3.42, 23.54], [-8.09, 5.02, 23.99], [-9.75, 5.05, 24.81], [-8.03, 0.6, 25.21], [-9.74, 1.18, 25.55], [-9.6, 2.7, 26.16], [-7.82, 4.69, 27.06], [-9.71, 4.55, 27.04], [-9.71, 0.16, 27.21], [-0.39, 1.88, 28.26], [-5.55, 4.89, 40.74], [-6.44, 0.2, 40.74], [-7.32, 4.89, 39.12], [-5.55, 4.89, 37.49], [-6.44, 0.21, 37.49], [-7.32, 4.89, 35.85], [-5.55, 4.89, 34.2], [-6.44, 0.21, 34.2], [-7.34, 4.89, 32.56], [-5.58, 4.89, 30.88], [-6.47, 0.18, 30.93], [-7.36, 4.88, 29.16], [-2.88, 3.33, 40.74], [-3.78, 4.89, 40.74], [-4.66, 3.33, 39.12], [-2.89, 3.33, 37.49], [-3.78, 4.89, 37.49], [-4.66, 3.33, 35.85], [-2.89, 3.33, 34.2], [-3.77, 4.89, 34.2], [-4.67, 3.34, 32.55], [-2.85, 3.33, 30.99], [-3.77, 4.9, 30.94], [-4.62, 3.31, 29.47], [-5.55, 1.77, 40.74], [-6.44, 3.33, 40.74], [-7.32, 1.77, 39.12], [-5.55, 1.77, 37.49], [-6.44, 3.33, 37.49], [-7.32, 1.77, 35.85], [-5.55, 1.77, 34.2], [-6.44, 3.33, 34.2], [-7.34, 1.76, 32.54], [-5.56, 1.76, 30.94], [-6.48, 3.35, 30.94], [-7.23, 1.75, 29.35], [-2.88, 0.2, 40.74], [-3.78, 1.77, 40.74], [-4.66, 0.2, 39.12], [-2.89, 0.21, 37.49], [-3.78, 1.77, 37.49], [-4.66, 0.21, 35.85], [-2.89, 0.21, 34.2], [-3.77, 1.77, 34.2], [-4.67, 0.19, 32.55], [-2.86, 0.21, 30.97], [-3.79, 1.76, 30.97], [-4.63, 0.21, 29.37], [-0.22, 4.89, 40.74], [-1.11, 0.2, 40.74], [-2.0, 4.89, 39.12], [-0.23, 4.89, 37.49], [-1.11, 0.21, 37.49], [-2.0, 4.89, 35.85], [-0.22, 4.89, 34.2], [-1.11, 0.21, 34.2], [-1.98, 4.9, 32.55], [-0.21, 4.91, 30.86], [-1.08, 0.21, 30.91], [-2.05, 4.92, 29.37], [-8.21, 3.33, 40.74], [-9.1, 4.89, 40.74], [-9.98, 3.33, 39.12], [-8.21, 3.33, 37.49], [-9.1, 4.89, 37.49], [-9.98, 3.33, 35.85], [-8.21, 3.33, 34.2], [-9.1, 4.89, 34.2], [-9.97, 3.34, 32.54], [-8.23, 3.35, 30.87], [-9.08, 4.91, 30.86], [-10.02, 3.31, 29.34], [-0.22, 1.77, 40.74], [-1.11, 3.33, 40.74], [-2.0, 1.77, 39.12], [-0.23, 1.77, 37.49], [-1.11, 3.33, 37.49], [-2.0, 1.77, 35.85], [-0.22, 1.77, 34.2], [-1.11, 3.33, 34.2], [-1.99, 1.76, 32.56], [-0.22, 1.76, 30.96], [-1.09, 3.33, 30.93], [-2.04, 1.75, 29.38], [-8.21, 0.2, 40.74], [-9.1, 1.77, 40.74], [-9.98, 0.2, 39.12], [-8.21, 0.21, 37.49], [-9.1, 1.77, 37.49], [-9.98, 0.21, 35.85], [-8.21, 0.21, 34.2], [-9.1, 1.77, 34.2], [-9.97, 0.2, 32.56], [-8.23, 0.19, 30.86], [-9.09, 1.76, 30.86], [-9.98, 0.27, 29.19]], "relaxed_positions_A": [[-4.43, 1.88, 7.26], [-4.44, 5.88, 8.64], [-4.43, 1.48, 8.77], [-6.21, 1.51, 9.38], [-4.44, 3.38, 9.51], [-4.44, 4.91, 10.06], [-6.21, 5.21, 10.53], [-4.44, 0.82, 11.01], [-6.21, 1.13, 11.45], [-6.21, 2.66, 11.98], [-4.44, 4.53, 12.15], [-6.21, 4.57, 12.76], [-6.21, 0.15, 12.88], [-4.44, 1.95, 14.26], [-6.21, 4.15, 14.27], [-4.44, 5.95, 15.64], [-4.44, 1.55, 15.78], [-6.21, 1.56, 16.38], [-4.44, 3.43, 16.53], [-4.44, 4.97, 17.07], [-6.21, 5.29, 17.54], [-4.44, 0.85, 17.98], [-6.21, 1.16, 18.45], [-6.21, 2.71, 18.98], [-4.44, 4.58, 19.14], [-6.21, 4.58, 19.74], [-6.21, 0.19, 19.88], [-4.44, 1.99, 21.25], [-6.21, 4.18, 21.26], [-4.45, 5.91, 22.7], [-4.44, 1.7, 22.77], [-6.24, 1.41, 23.38], [-4.44, 3.36, 23.57], [-4.45, 5.0, 24.05], [-6.28, 5.07, 24.77], [-4.45, 0.53, 25.21], [-6.24, 0.91, 25.17], [-6.25, 2.54, 25.77], [-4.46, 4.56, 26.6], [-6.16, 4.08, 26.48], [-6.27, 0.28, 28.18], [-6.24, 3.2, 28.25], [-0.88, 1.88, 7.26], [-0.89, 5.88, 8.64], [-0.89, 1.48, 8.77], [-2.66, 1.51, 9.38], [-0.89, 3.38, 9.51], [-0.89, 4.91, 10.06], [-2.66, 5.21, 10.53], [-0.89, 0.82, 11.01], [-2.67, 1.13, 11.45], [-2.66, 2.66, 11.98], [-0.89, 4.53, 12.15], [-2.66, 4.57, 12.76], [-2.66, 0.15, 12.88], [-0.89, 1.95, 14.26], [-2.66, 4.15, 14.27], [-0.89, 5.95, 15.64], [-0.89, 1.55, 15.78], [-2.66, 1.56, 16.38], [-0.89, 3.43, 16.53], [-0.89, 4.97, 17.07], [-2.66, 5.29, 17.54], [-0.89, 0.85, 17.98], [-2.66, 1.16, 18.45], [-2.66, 2.71, 18.98], [-0.89, 4.58, 19.14], [-2.66, 4.58, 19.74], [-2.66, 0.19, 19.88], [-0.89, 1.99, 21.25], [-2.66, 4.18, 21.26], [-0.8, 5.92, 22.79], [-0.85, 1.67, 22.78], [-2.64, 1.42, 23.38], [-0.87, 3.38, 23.58], [-0.81, 4.96, 24.13], [-2.64, 5.09, 24.74], [-0.88, 0.64, 25.28], [-2.64, 0.93, 25.17], [-2.75, 2.53, 25.8], [-0.94, 4.41, 26.62], [-2.65, 4.1, 26.47], [-2.87, 0.17, 28.21], [-2.84, 3.36, 28.27], [-7.98, 1.88, 7.26], [-7.99, 5.88, 8.64], [-7.98, 1.48, 8.77], [-9.76, 1.51, 9.38], [-7.99, 3.38, 9.51], [-7.99, 4.91, 10.06], [-9.76, 5.21, 10.53], [-7.99, 0.82, 11.01], [-9.76, 1.13, 11.45], [-9.76, 2.66, 11.98], [-7.99, 4.53, 12.15], [-9.76, 4.57, 12.76], [-9.76, 0.15, 12.88], [-7.99, 1.95, 14.26], [-9.76, 4.15, 14.27], [-7.99, 5.95, 15.64], [-7.99, 1.55, 15.78], [-9.76, 1.56, 16.38], [-7.99, 3.43, 16.53], [-7.99, 4.97, 17.07], [-9.76, 5.29, 17.54], [-7.99, 0.85, 17.98], [-9.76, 1.16, 18.45], [-9.76, 2.71, 18.98], [-7.99, 4.58, 19.14], [-9.76, 4.58, 19.74], [-9.76, 0.19, 19.88], [-7.99, 1.99, 21.25], [-9.76, 4.18, 21.26], [-8.06, 5.94, 22.66], [-8.02, 1.71, 22.78], [-9.75, 1.52, 23.54], [-7.99, 3.41, 23.53], [-8.05, 5.02, 24.01], [-9.72, 5.07, 24.82], [-7.99, 0.57, 25.23], [-9.74, 1.14, 25.52], [-9.55, 2.65, 26.2], [-7.78, 4.69, 27.09], [-9.68, 4.46, 27.02], [-9.75, 0.07, 27.19], [-0.39, 1.84, 28.29], [-5.54, 4.88, 40.8], [-6.43, 0.19, 40.8], [-7.32, 4.87, 39.18], [-5.54, 4.88, 37.55], [-6.43, 0.19, 37.55], [-7.31, 4.88, 35.92], [-5.54, 4.88, 34.26], [-6.43, 0.19, 34.26], [-7.33, 4.88, 32.63], [-5.59, 4.88, 30.9], [-6.5, 0.17, 30.98], [-7.35, 4.89, 29.18], [-2.88, 3.31, 40.8], [-3.77, 4.87, 40.8], [-4.65, 3.31, 39.18], [-2.88, 3.32, 37.55], [-3.77, 4.88, 37.55], [-4.65, 3.32, 35.92], [-2.88, 3.32, 34.26], [-3.77, 4.88, 34.26], [-4.66, 3.32, 32.59], [-2.82, 3.32, 31.05], [-3.77, 4.89, 30.98], [-4.6, 3.28, 29.53], [-5.54, 1.75, 40.8], [-6.43, 3.31, 40.8], [-7.32, 1.75, 39.18], [-5.54, 1.75, 37.55], [-6.43, 3.31, 37.55], [-7.31, 1.75, 35.92], [-5.54, 1.75, 34.26], [-6.43, 3.32, 34.26], [-7.33, 1.75, 32.61], [-5.57, 1.74, 30.96], [-6.5, 3.33, 30.98], [-7.23, 1.71, 29.37], [-2.88, 0.19, 40.8], [-3.77, 1.75, 40.8], [-4.65, 0.19, 39.18], [-2.88, 0.19, 37.55], [-3.77, 1.75, 37.55], [-4.65, 0.19, 35.92], [-2.88, 0.19, 34.26], [-3.77, 1.75, 34.26], [-4.66, 0.18, 32.59], [-2.82, 0.2, 31.05], [-3.78, 1.74, 31.02], [-4.62, 0.21, 29.45], [-0.21, 4.88, 40.8], [-1.11, 0.19, 40.8], [-1.99, 4.87, 39.18], [-0.22, 4.88, 37.55], [-1.11, 0.19, 37.55], [-1.99, 4.88, 35.92], [-0.22, 4.88, 34.26], [-1.1, 0.19, 34.26], [-1.98, 4.88, 32.65], [-0.18, 4.9, 30.9], [-1.05, 0.2, 30.97], [-2.05, 4.92, 29.47], [-8.2, 3.31, 40.8], [-9.09, 4.87, 40.8], [-9.98, 3.31, 39.18], [-8.2, 3.32, 37.55], [-9.09, 4.88, 37.55], [-9.98, 3.32, 35.92], [-8.2, 3.32, 34.26], [-9.09, 4.88, 34.26], [-9.97, 3.33, 32.62], [-8.23, 3.33, 30.9], [-9.07, 4.89, 30.9], [-10.01, 3.31, 29.34], [-0.21, 1.75, 40.8], [-1.11, 3.31, 40.8], [-1.99, 1.75, 39.18], [-0.22, 1.75, 37.55], [-1.11, 3.31, 37.55], [-1.99, 1.75, 35.92], [-0.22, 1.75, 34.26], [-1.1, 3.32, 34.26], [-1.98, 1.75, 32.65], [-0.21, 1.74, 31.0], [-1.06, 3.32, 30.97], [-2.03, 1.74, 29.43], [-8.2, 0.19, 40.8], [-9.09, 1.75, 40.8], [-9.98, 0.19, 39.18], [-8.2, 0.19, 37.55], [-9.09, 1.75, 37.55], [-9.98, 0.19, 35.92], [-8.2, 0.19, 34.26], [-9.09, 1.75, 34.26], [-9.97, 0.18, 32.64], [-8.24, 0.17, 30.9], [-9.1, 1.74, 30.89], [-9.98, 0.23, 29.15]], "largest_force_eV_per_A": 0.079}, "notes_on_the_results": {"warnings": ["The Fermi level has reached r²SCAN's own conduction band, whose carriers hold it back, so the barriers are less sure. The edges are read just behind the relaxed atoms.", "The joined cell has rearranged, moving an atom of O in V₂O₅ by 2.7 Å, and another search could end elsewhere.", "The crystals have begun to react or mix, and the values include that. These atoms have lost at least half of their shortest bonds to their own crystal, and are bonded to the other: 3 O of V₂O₅ (from V to Ta)."]}, "run_times": ["structure search with the learned potential PET-MAD and D3 (222 atoms): 740 s on 16 vCPUs (AMD EPYC).", "r²SCAN+rVV10 potentials and edges of a bulk crystal in our DFT code (14 atoms): 6 s on 16 vCPUs (AMD EPYC).", "HSE06 band edges of a bulk crystal in our DFT code (14 atoms): 11 s on 16 vCPUs (AMD EPYC).", "r²SCAN+rVV10 relaxation of a slab in our DFT code, 3 runs (96 to 222 atoms): 80 to 2,687 s each on 16 vCPUs (AMD EPYC, Intel Xeon).", "r²SCAN+rVV10 single point of a slab in our DFT code (222 atoms): 351 s on 60 vCPUs (Intel Xeon).", "r²SCAN+rVV10 single point of a slab in our DFT code, 2 runs (96 to 126 atoms): 108 to 230 s each on 16 vCPUs (Intel Xeon)."]}